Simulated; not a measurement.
{"material": "P4/nmm LaCuOS(102) on P2₁/m Bi₂In₄S₉(001)", "family": "junctions of semiconductors and insulators", "design": {"substrate": "Bi2In4S9", "film": "LaCuOS", "fit": 1}, "method": "One abrupt interface between two stoichiometric slabs in vacuum, at 0 K, with the film strained to the substrate. Indices are on the axes of each space group's standard setting. Each crystal was relaxed beforehand in r²SCAN+rVV10 in VASP. The learned potential PET-MAD ranked its faces and endings, and with D3 chose the arrangement, and but for magnetic metals and some other magnets set the film's thinning and inner displacements and each slab's far face, which DFT holds as they are. r²SCAN+rVV10 in our DFT code (PAW, 480 eV, dipole correction) relaxed up to 6 Å on each side of the interface, and the same atoms of each slab alone, for up to three pairs of endings. The values are those of the pair with the highest work of separation less the cost of its two cuts, which is the potential's less what the bare slabs gain in DFT. Band edges are those of the unstrained bulk crystals in HSE06, plus any spin–orbit shift from r²SCAN in VASP, lined up by the atoms' potentials in each slab's middle, and followed to the interface along any field there.", "check_against_measurements": {"summary": "The valence offsets were compared with published measurements on 103 pairs, whatever face was measured, and the conduction offsets on 40, many of them derived from measured gaps. They were 0.91 and 0.93 eV off (root mean square). Half of the valence offsets were within 0.38 eV, but 19 missed by over 1 eV, and the worst by 3.9 eV. Sorted afterwards, those with a face that is said to be made neutral by a partly filled plane, or with a warning of a field, did no better than predicting no change, and those with a gap of over 6 eV were about 1.2 eV off. The work and the dipole are unchecked. About a fifth of the library was added after this comparison: most of its magnets, ordered alloys and semimetals, every crystal of over 24 atoms, and those with Pr, Nd or a noble gas.", "properties": {"valence offset": {"bar": "missed, with a mean error in a change of 0.92 eV, against a bar of 0.35 and 1.76 for predicting no change", "least_change_taken_as_resolved": "0.95 eV"}, "conduction offset": {"bar": "missed, with a mean error in a change of 0.70 eV, against a bar of 0.35 and 1.42 for predicting no change", "least_change_taken_as_resolved": "0.95 eV"}}}, "warnings": ["Only those faces of Bi₂In₄S₉ that have small cells were tried, so it may have one of lower energy.", "Nothing tests how far the two crystals would react in time, or whether this interface could be grown. Other faces, endings or oxygen contents can give very different values."], "caution": "Some of these results are doubtful; see the notes after them.", "substrate": {"formula": "Bi2In4S9", "space_group": "P2_1/m", "lattice_lengths_A": [11.127, 3.925, 16.244], "face": "(001)", "cells_in_the_ending": 1, "outer_planes_before_relaxing": "S, BiS at 0.4 Å, In at 0.8 Å, S at 1.8 Å", "on_the_relaxed_bare_face": "each element's outermost atom lies at a depth of 0.0 Å for S, 0.9 Å for In and 1.4 Å for Bi", "hse06_gap_eV": 2.3, "r2scan_rvv10_gap_without_spin_orbit_coupling_eV": 2.06, "spin_orbit_coupling_included": true, "bare_ionisation_energy_eV": 6.45, "bare_electron_affinity_eV": 4.15}, "film": {"formula": "LaCuOS", "space_group": "P4/nmm", "lattice_lengths_A": [3.965, 3.965, 8.464], "face": "(102)", "cells_in_the_ending": 1, "outer_planes_before_relaxing": "CuO, LaS at 0.6 Å, LaS at 0.9 Å, CuO at 1.4 Å", "on_the_relaxed_bare_face": "each element's outermost atom lies at a depth of 0.0 Å for O, 0.7 Å for Cu, 0.7 Å for S and 0.8 Å for La", "note": "The lattice lengths are the unstrained crystal's, and the bare levels the strained film's.", "hse06_gap_eV": 2.86, "r2scan_rvv10_gap_without_spin_orbit_coupling_eV": 1.91, "spin_orbit_coupling_included": true, "bare_ionisation_energy_eV": 4.6, "bare_electron_affinity_eV": 1.75}, "fit": "1 cell of LaCuOS(102) on 1 of Bi₂In₄S₉(001), with [010] along [010], in 43.7 Å² and 116 atoms; the film is strained by −1.0% and −4.1% in the plane and +2.4% along its normal", "values": {"valence_offset_eV": 0.84, "conduction_offset_eV": 1.39, "work_of_separation_J_per_m2": 1.05, "shortest_distance_across_A": 2.12, "interface_dipole_eV": -1.01, "alignment": "staggered (type II), with the lower conduction edge in Bi₂In₄S₉ and the higher valence edge in LaCuOS"}, "standard_errors": {}, "definitions": {"valence_offset_eV": "The film's valence edge less the substrate's.", "conduction_offset_eV": "The film's conduction edge less the substrate's.", "work_of_separation_J_per_m2": "The energy to part the interface into two relaxed slabs, with the film still strained.", "shortest_distance_across_A": "The shortest distance between an atom of the substrate and one of the film.", "interface_dipole_eV": "How far joining raises the film's levels against the substrate's, from where a common vacuum level puts them."}, "search": ["the learned potential PET-MAD, with D3's dispersion, relaxed 48 placings of 3 pairs of endings, and has a work of separation of 1.08 J/m² for this one", "Bi₂In₄S₉ ends, before relaxing and in one cell of its face, in S, BiS at 0.4 Å, In at 0.8 Å, S at 1.8 Å", "LaCuOS ends, before relaxing and in one cell of its face, in CuO, LaS at 0.6 Å, LaS at 0.9 Å, CuO at 1.4 Å"], "other_endings": ["in the same DFT with Bi₂In₄S₉ ending in Bi, InS₂ at 0.3 Å, S at 0.7 Å, S at 2.6 Å, which ranks 0.15 J/m² behind: valence offset +0.80 eV, conduction offset +1.35 eV, dipole −0.89 eV and work of separation 0.93 J/m², with a bare ionisation energy of 6.29 eV for Bi₂In₄S₉ and O–In nearest across (its joined cell's furthest atom, of S, moved 0.78 Å)", "in the same DFT with Bi₂In₄S₉ ending in Bi, S at 0.3 Å, S at 2.6 Å, InS at 3.0 Å (the cut goes through a plane of InS₂, and leaves it partly filled, with S), which ranks 0.69 J/m² behind: valence offset +0.31 eV, conduction offset +0.87 eV, dipole +0.19 eV and work of separation 0.44 J/m², with a bare ionisation energy of 4.73 eV for Bi₂In₄S₉ and Cu–S nearest across (its joined cell's furthest atom, of S, moved 1.21 Å; less sure, for states deep in a bare slab's gap, a rearranged joined cell and a rearranged bare slab)"], "bonding": "shortest distance across 2.12 Å (O–In, the film's atom first); contacts within 1.17 times their covalent radii and 0.7 Å of both atoms' shortest: O–In 2.3 per nm² at 2.12 Å, Cu–S 2.3 per nm² at 2.31 Å, La–S 2.3 per nm² at 2.97 Å", "structure": {"cell_A": [[3.925, 0.0, 0.0], [0.0, 11.127, 0.0], [0.0, 0.0, 67.2]], "symbols": "S S Bi In S In S S S In Bi S S In S S In S S Bi In S S S In S In Bi S S S S Bi In S In S S S In Bi S S In S S In S S Bi In S S S In S In Bi S S Cu O S La La S Cu O Cu O S La La S Cu O Cu O S La La S Cu O Cu O S La La S Cu O Cu O S La La S Cu O Cu O S La La S Cu O Cu O S La La S Cu O", "substrate_atoms": 60, "positions_from_the_learned_potential_A": [[2.93, 2.21, 7.66], [0.99, 8.76, 8.18], [0.99, 0.07, 9.08], [0.97, 3.62, 8.54], [2.94, 5.41, 8.96], [2.95, 7.98, 9.78], [2.95, 10.5, 10.74], [0.98, 3.0, 11.02], [0.98, 7.21, 11.33], [2.94, 4.55, 11.41], [0.98, 10.96, 13.45], [2.94, 5.21, 13.78], [2.94, 1.67, 13.8], [0.98, 6.85, 13.82], [2.94, 8.85, 14.17], [0.98, 10.97, 16.04], [2.94, 1.84, 16.39], [0.98, 7.02, 16.42], [0.98, 3.49, 16.43], [2.94, 8.86, 16.76], [0.98, 4.77, 18.52], [2.94, 0.72, 18.64], [2.94, 6.06, 19.3], [0.98, 9.23, 20.16], [0.98, 0.73, 20.24], [0.98, 3.29, 20.63], [2.94, 4.76, 21.65], [2.94, 8.91, 21.96], [2.94, 0.43, 22.13], [0.98, 6.32, 22.48], [2.94, 3.59, 23.94], [0.98, 9.48, 24.28], [0.98, 1.0, 24.45], [0.98, 5.15, 24.76], [2.94, 6.63, 25.78], [2.94, 9.18, 26.17], [2.94, 0.69, 26.25], [0.98, 3.85, 27.11], [0.98, 9.19, 27.78], [2.94, 5.14, 27.9], [0.98, 1.05, 29.65], [2.94, 6.42, 29.98], [2.94, 2.89, 29.99], [0.98, 8.07, 30.02], [2.94, 10.07, 30.37], [0.98, 1.06, 32.24], [2.94, 3.06, 32.59], [0.98, 8.24, 32.62], [0.98, 4.71, 32.63], [2.94, 10.08, 32.96], [0.98, 5.31, 35.02], [2.95, 2.9, 35.15], [2.94, 6.82, 35.43], [0.99, 10.73, 35.76], [0.99, 2.07, 36.66], [0.98, 4.51, 37.72], [2.94, 6.29, 37.93], [2.94, 10.01, 37.49], [2.95, 1.45, 38.34], [0.98, 8.01, 38.25], [0.99, 5.97, 58.9], [0.99, 0.32, 59.54], [0.99, 8.22, 58.86], [0.99, 2.51, 58.76], [2.95, 10.51, 58.74], [2.95, 4.9, 58.6], [2.95, 7.29, 57.81], [2.95, 1.56, 57.96], [0.99, 8.47, 56.51], [0.99, 2.88, 56.48], [0.99, 10.74, 55.95], [0.98, 5.14, 55.84], [2.95, 1.95, 55.6], [2.95, 7.52, 55.47], [2.95, 9.81, 54.98], [2.95, 4.19, 54.99], [0.99, 11.04, 53.58], [0.99, 5.52, 53.54], [0.99, 2.2, 53.0], [0.99, 7.75, 52.9], [2.95, 4.59, 52.67], [2.95, 10.14, 52.58], [2.95, 1.29, 52.01], [2.95, 6.82, 52.04], [0.99, 2.52, 50.61], [0.99, 8.12, 50.57], [0.99, 4.8, 50.04], [0.99, 10.35, 49.94], [2.95, 7.19, 49.71], [2.95, 1.61, 49.61], [2.95, 3.89, 49.04], [2.95, 9.42, 49.08], [0.99, 5.12, 47.65], [0.99, 10.72, 47.61], [0.99, 7.4, 47.07], [0.99, 1.82, 46.98], [2.95, 9.79, 46.74], [2.95, 4.21, 46.65], [2.95, 6.49, 46.08], [2.95, 0.89, 46.11], [0.99, 7.72, 44.7], [0.99, 2.25, 44.68], [0.99, 10.01, 44.24], [0.99, 4.43, 43.97], [2.95, 1.28, 43.8], [2.95, 6.8, 43.68], [2.95, 9.11, 43.25], [2.95, 3.53, 43.1], [0.98, 10.33, 41.81], [0.98, 4.84, 41.59], [0.99, 1.5, 41.38], [0.98, 7.11, 41.06], [2.94, 3.85, 40.77], [2.94, 9.4, 40.91], [2.95, 0.58, 40.51], [2.95, 6.15, 40.06]], "relaxed_positions_A": [[2.93, 2.21, 7.66], [0.99, 8.76, 8.18], [0.99, 0.07, 9.08], [0.97, 3.62, 8.54], [2.94, 5.41, 8.96], [2.95, 7.98, 9.78], [2.95, 10.5, 10.74], [0.98, 3.0, 11.02], [0.98, 7.21, 11.33], [2.94, 4.55, 11.41], [0.98, 10.96, 13.45], [2.94, 5.21, 13.78], [2.94, 1.67, 13.8], [0.98, 6.85, 13.82], [2.94, 8.85, 14.17], [0.98, 10.97, 16.04], [2.94, 1.84, 16.39], [0.98, 7.02, 16.42], [0.98, 3.49, 16.43], [2.94, 8.86, 16.76], [0.98, 4.77, 18.52], [2.94, 0.72, 18.64], [2.94, 6.06, 19.3], [0.98, 9.23, 20.16], [0.98, 0.73, 20.24], [0.98, 3.29, 20.63], [2.94, 4.76, 21.65], [2.94, 8.91, 21.96], [2.94, 0.43, 22.13], [0.98, 6.32, 22.48], [2.94, 3.59, 23.94], [0.98, 9.48, 24.28], [0.98, 1.0, 24.45], [0.98, 5.15, 24.76], [2.94, 6.63, 25.78], [2.94, 9.18, 26.17], [2.94, 0.69, 26.25], [0.98, 3.85, 27.11], [0.98, 9.19, 27.78], [2.94, 5.14, 27.9], [0.98, 1.05, 29.65], [2.94, 6.42, 29.98], [2.94, 2.89, 29.99], [0.98, 8.07, 30.02], [2.94, 10.07, 30.37], [0.98, 1.06, 32.24], [2.94, 3.06, 32.59], [0.98, 8.24, 32.62], [0.98, 4.71, 32.63], [2.94, 10.08, 32.96], [0.98, 5.36, 35.01], [2.94, 2.88, 35.12], [2.94, 6.87, 35.39], [0.98, 10.71, 35.8], [0.98, 2.05, 36.62], [0.98, 4.55, 37.6], [2.94, 6.3, 37.9], [2.95, 10.04, 37.59], [2.95, 1.53, 38.32], [0.98, 8.03, 38.23], [0.99, 5.97, 58.91], [0.99, 0.32, 59.55], [0.98, 8.22, 58.87], [0.98, 2.51, 58.77], [2.95, 10.51, 58.75], [2.95, 4.9, 58.61], [2.95, 7.29, 57.82], [2.95, 1.56, 57.97], [0.98, 8.47, 56.52], [0.98, 2.88, 56.5], [0.99, 10.74, 55.97], [0.98, 5.14, 55.85], [2.95, 1.95, 55.61], [2.95, 7.52, 55.48], [2.95, 9.81, 54.99], [2.95, 4.19, 55.01], [0.99, 11.04, 53.59], [0.98, 5.52, 53.55], [0.98, 2.2, 53.01], [0.98, 7.75, 52.92], [2.95, 4.59, 52.68], [2.95, 10.14, 52.59], [2.95, 1.29, 52.02], [2.95, 6.82, 52.05], [0.99, 2.52, 50.63], [0.98, 8.12, 50.59], [0.98, 4.8, 50.05], [0.98, 10.35, 49.96], [2.95, 7.19, 49.72], [2.95, 1.61, 49.63], [2.95, 3.89, 49.06], [2.95, 9.42, 49.09], [0.99, 5.12, 47.66], [0.98, 10.72, 47.62], [0.98, 7.4, 47.09], [0.98, 1.82, 46.99], [2.95, 9.79, 46.76], [2.95, 4.21, 46.66], [2.95, 6.49, 46.09], [2.95, 0.89, 46.13], [0.98, 7.7, 44.71], [0.98, 2.24, 44.67], [0.98, 9.99, 44.21], [0.98, 4.43, 43.98], [2.95, 1.26, 43.8], [2.95, 6.8, 43.66], [2.95, 9.09, 43.21], [2.95, 3.53, 43.09], [0.98, 10.29, 41.78], [0.98, 4.82, 41.56], [0.98, 1.46, 41.34], [0.98, 7.08, 41.04], [2.95, 3.81, 40.78], [2.95, 9.38, 40.86], [2.95, 0.5, 40.39], [2.95, 6.12, 40.01]], "largest_force_eV_per_A": 0.063}, "notes_on_the_results": {"known_limit": "Bi₂In₄S₉'s gap here, which adds spin–orbit shifts from r²SCAN in VASP to HSE06's edges at a set of k-points, is probably wider than HSE06's own. ", "warnings": ["In the slab of LaCuOS, the elements' potentials have shifted from the bulk's by amounts that differ by 0.37 eV, and their mean places its edges."]}, "run_times": ["structure search with the learned potential PET-MAD and D3 (116 atoms): 242 s on 16 vCPUs (AMD EPYC).", "r²SCAN+rVV10 potentials and edges of a bulk crystal in our DFT code, 2 runs (8 to 30 atoms): 4 to 28 s each on 16 vCPUs (AMD EPYC).", "HSE06 band edges of a bulk crystal in our DFT code (30 atoms): 12 s on 60 vCPUs (AMD EPYC).", "HSE06 band edges of a bulk crystal in our DFT code (8 atoms): 9 s on 16 vCPUs (AMD EPYC).", "r²SCAN+rVV10 relaxation of a slab in our DFT code, 7 runs (56 to 116 atoms): 46 to 556 s each on 16 vCPUs (AMD EPYC).", "r²SCAN+rVV10 single point of a slab in our DFT code, 7 runs (56 to 116 atoms): 28 to 291 s each on 16 vCPUs (AMD EPYC, Intel Xeon)."]}